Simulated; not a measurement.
{"formula": "Nb12PtAu3", "space_group": "Pmmm", "property": "Bader charges", "method": {"name": "r²SCAN, with Bader's analysis of the density", "program": "our DFT code", "known_error": "In our tests on over 100 crystals, our DFT code's and VASP's mean charges of an element differed by 0.01 e in the median, and by about 0.3 e at most, in perchlorates, where our DFT code's match a calculation with all the electrons."}, "notes": ["Sites are numbered by element in the order of the structure's list, and are given only where an element's atoms differ by 0.05 e or more.", "A Bader charge is not an oxidation state: in a salt it's usually smaller, and in an alloy it also counts how the atoms share the space.", "Our own script averages the atoms' charges, and gives any maximum of the density on a bond between two like atoms of a non-metal or metalloid to those atoms.", "Electrons between the atoms, as in an electride, count as an atom's unless the density has a maximum there.", "The values leave out spin–orbit coupling."], "values": {"mean_charges_e": {"Nb": 0.62, "Pt": -2.06, "Au": -1.79}, "charges_of_unlike_sites_e": {"Nb1": 0.65, "Nb2": 0.58, "Nb3": 0.64, "Nb4": 0.6, "Nb5": 0.62}, "mean_basin_volumes_Å3": {"Nb": 15.9, "Pt": 23.2, "Au": 22.7}}, "structure": {"cell": {"a": 5.202, "b": 5.205, "c": 10.423}, "sites": [["Nb", "2i", 0.2536, 0, 0], ["Nb", "2j", 0.2503, 0, 0.5], ["Nb", "2r", 0, 0.5, 0.1215], ["Nb", "2r", 0, 0.5, 0.3735], ["Nb", "4v", 0.5, 0.2527, 0.248], ["Pt", "1f", 0.5, 0.5, 0], ["Au", "1h", 0.5, 0.5, 0.5], ["Au", "2q", 0, 0, 0.2492]], "relaxed_in": "r²SCAN", "starting_structure": "a guess, made by putting other elements into another crystal's structure, and relaxing or resizing it with learned potentials"}, "ground_state": {"method": "r²SCAN", "program": "our DFT code", "energy_above_hull_meV_per_atom": 9, "magnetic_order": "none"}, "run_times": {"this_property": ["Our DFT code, r²SCAN single point with Bader charges (16 atoms, 320 k-points): 24 s on 16 vCPUs (AMD EPYC)."]}}